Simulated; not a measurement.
{"formula": "SrAl2(P2O7)2", "space_group": "P-1", "property": "infrared spectrum", "method": {"name": "r²SCAN, from the harmonic vibrations at Γ and the Born charges", "program": "dft", "known_error": "In our tests of r²SCAN on 200 measured infrared and Raman lines of 41 crystals, half of the frequencies were within 1.6% and nine in ten within 7%, soft ones worst, but no intensity was compared with a measurement."}, "notes": ["By symmetry, the optical modes are 27Ag, seen in Raman spectra alone; and 33Au, seen in infrared spectra alone.", "Only a few kinds of bond are examined in naming a mode's motion, so it may also stretch others.", "The lines are at their harmonic, transverse frequencies. Stability away from Γ wasn't calculated. Intensities are areas, averaged over directions and for a mole of the formula as it's written. A relative one has the largest as 100, and is null where symmetry forbids the line. Only the main shares of the kinetic energy are given.", "The remaining notes are on the crystal's structure and ground state.", "The gap in r²SCAN is typically 20 to 30% too narrow, by our tests."], "caution": "Some of these results are doubtful; see the notes after them.", "values": {"infrared_active_lines": 33, "strongest_line_cm-1": 1015, "its_intensity_km_per_mol": 1756, "total_intensity_km_per_mol": 15756, "highest_polar_longitudinal_frequency_cm-1": 1308, "lines": [{"frequency_cm-1": 44, "symmetry": "Au", "relative_intensity": 4, "raman_active": false, "kinetic_energy": "Sr 81%"}, {"frequency_cm-1": 109, "symmetry": "Au", "relative_intensity": 6, "raman_active": false, "kinetic_energy": "Sr 75%, O 15%"}, {"frequency_cm-1": 115, "symmetry": "Ag", "relative_intensity": null, "raman_active": true, "kinetic_energy": "O 75%, P 25%"}, {"frequency_cm-1": 141, "symmetry": "Ag", "relative_intensity": null, "raman_active": true, "kinetic_energy": "O 87%"}, {"frequency_cm-1": 142, "symmetry": "Au", "relative_intensity": 6, "raman_active": false, "kinetic_energy": "Sr 60%, O 28%"}, {"frequency_cm-1": 156, "symmetry": "Ag", "relative_intensity": null, "raman_active": true, "kinetic_energy": "O 86%"}, {"frequency_cm-1": 162, "symmetry": "Au", "relative_intensity": 0, "raman_active": false, "kinetic_energy": "O 76%"}, {"frequency_cm-1": 212, "symmetry": "Ag", "relative_intensity": null, "raman_active": true, "kinetic_energy": "O 79%, P 21%", "motion": "shifts P₂O₇ groups"}, {"frequency_cm-1": 216, "symmetry": "Au", "relative_intensity": 0, "raman_active": false, "kinetic_energy": "O 66%, P 19%"}, {"frequency_cm-1": 230, "symmetry": "Ag", "relative_intensity": null, "raman_active": true, "kinetic_energy": "O 82%, P 18%"}, {"frequency_cm-1": 233, "symmetry": "Au", "relative_intensity": 0, "raman_active": false, "kinetic_energy": "O 76%"}, {"frequency_cm-1": 250, "symmetry": "Ag", "relative_intensity": null, "raman_active": true, "kinetic_energy": "O 79%, P 21%"}, {"frequency_cm-1": 265, "symmetry": "Ag", "relative_intensity": null, "raman_active": true, "kinetic_energy": "O 76%, P 24%"}, {"frequency_cm-1": 269, "symmetry": "Au", "relative_intensity": 2, "raman_active": false, "kinetic_energy": "O 84%", "motion": "bends P₂O₇ groups"}, {"frequency_cm-1": 282, "symmetry": "Au", "relative_intensity": 6, "raman_active": false, "kinetic_energy": "O 76%", "motion": "bends P₂O₇ groups"}, {"frequency_cm-1": 291, "symmetry": "Ag", "relative_intensity": null, "raman_active": true, "kinetic_energy": "O 85%, P 15%", "motion": "bends P₂O₇ groups"}, {"frequency_cm-1": 291, "symmetry": "Au", "relative_intensity": 3, "raman_active": false, "kinetic_energy": "O 76%"}, {"frequency_cm-1": 307, "symmetry": "Au", "relative_intensity": 16, "raman_active": false, "kinetic_energy": "O 45%, Al 44%"}, {"frequency_cm-1": 335, "symmetry": "Au", "relative_intensity": 40, "raman_active": false, "kinetic_energy": "Al 50%, O 45%", "motion": "stretches Al–O"}, {"frequency_cm-1": 338, "symmetry": "Au", "relative_intensity": 21, "raman_active": false, "kinetic_energy": "Al 50%, O 47%"}, {"frequency_cm-1": 346, "symmetry": "Au", "relative_intensity": 6, "raman_active": false, "kinetic_energy": "O 68%, Al 20%", "motion": "bends P₂O₇ groups"}, {"frequency_cm-1": 351, "symmetry": "Ag", "relative_intensity": null, "raman_active": true, "kinetic_energy": "O 92%", "motion": "bends P₂O₇ groups"}, {"frequency_cm-1": 375, "symmetry": "Ag", "relative_intensity": null, "raman_active": true, "kinetic_energy": "O 81%, P 19%", "motion": "bends P₂O₇ groups"}, {"frequency_cm-1": 386, "symmetry": "Au", "relative_intensity": 20, "raman_active": false, "kinetic_energy": "O 62%, Al 35%"}, {"frequency_cm-1": 415, "symmetry": "Ag", "relative_intensity": null, "raman_active": true, "kinetic_energy": "O 84%, P 16%", "motion": "bends P₂O₇ groups"}, {"frequency_cm-1": 419, "symmetry": "Au", "relative_intensity": 33, "raman_active": false, "kinetic_energy": "Al 43%, O 43%"}, {"frequency_cm-1": 429, "symmetry": "Au", "relative_intensity": 26, "raman_active": false, "kinetic_energy": "O 59%, Al 34%", "motion": "bends P₂O₇ groups"}, {"frequency_cm-1": 431, "symmetry": "Ag", "relative_intensity": null, "raman_active": true, "kinetic_energy": "O 94%", "motion": "bends P₂O₇ groups"}, {"frequency_cm-1": 450, "symmetry": "Au", "relative_intensity": 5, "raman_active": false, "kinetic_energy": "O 84%", "motion": "bends P₂O₇ groups"}, {"frequency_cm-1": 478, "symmetry": "Ag", "relative_intensity": null, "raman_active": true, "kinetic_energy": "O 93%", "motion": "bends P₂O₇ groups"}, {"frequency_cm-1": 481, "symmetry": "Au", "relative_intensity": 65, "raman_active": false, "kinetic_energy": "O 68%, Al 21%", "motion": "bends P₂O₇ groups"}, {"frequency_cm-1": 493, "symmetry": "Au", "relative_intensity": 16, "raman_active": false, "kinetic_energy": "O 57%, Al 31%", "motion": "bends P₂O₇ groups"}, {"frequency_cm-1": 507, "symmetry": "Ag", "relative_intensity": null, "raman_active": true, "kinetic_energy": "O 74%, P 26%", "motion": "bends P₂O₇ groups"}, {"frequency_cm-1": 528, "symmetry": "Au", "relative_intensity": 0, "raman_active": false, "kinetic_energy": "O 59%, Al 25%, P 16%", "motion": "bends P₂O₇ groups"}, {"frequency_cm-1": 529, "symmetry": "Ag", "relative_intensity": null, "raman_active": true, "kinetic_energy": "O 74%, P 26%", "motion": "bends P₂O₇ groups"}, {"frequency_cm-1": 548, "symmetry": "Ag", "relative_intensity": null, "raman_active": true, "kinetic_energy": "O 76%, P 24%", "motion": "bends P₂O₇ groups"}, {"frequency_cm-1": 571, "symmetry": "Au", "relative_intensity": 2, "raman_active": false, "kinetic_energy": "O 61%, Al 20%, P 20%", "motion": "bends P₂O₇ groups"}, {"frequency_cm-1": 580, "symmetry": "Ag", "relative_intensity": null, "raman_active": true, "kinetic_energy": "O 82%, P 18%", "motion": "bends P₂O₇ groups"}, {"frequency_cm-1": 587, "symmetry": "Au", "relative_intensity": 28, "raman_active": false, "kinetic_energy": "O 43%, Al 37%, P 20%", "motion": "stretches Al–O"}, {"frequency_cm-1": 590, "symmetry": "Ag", "relative_intensity": null, "raman_active": true, "kinetic_energy": "O 74%, P 26%", "motion": "bends P₂O₇ groups"}, {"frequency_cm-1": 612, "symmetry": "Au", "relative_intensity": 9, "raman_active": false, "kinetic_energy": "O 62%, Al 20%, P 17%", "motion": "bends P₂O₇ groups"}, {"frequency_cm-1": 640, "symmetry": "Ag", "relative_intensity": null, "raman_active": true, "kinetic_energy": "O 78%, P 22%", "motion": "bends P₂O₇ groups"}, {"frequency_cm-1": 645, "symmetry": "Au", "relative_intensity": 8, "raman_active": false, "kinetic_energy": "O 53%, P 25%, Al 22%", "motion": "bends P₂O₇ groups"}, {"frequency_cm-1": 661, "symmetry": "Au", "relative_intensity": 29, "raman_active": false, "kinetic_energy": "O 61%, P 21%, Al 19%", "motion": "bends P₂O₇ groups"}, {"frequency_cm-1": 768, "symmetry": "Au", "relative_intensity": 21, "raman_active": false, "kinetic_energy": "P 56%, O 40%", "motion": "stretches P–O symmetrically"}, {"frequency_cm-1": 791, "symmetry": "Ag", "relative_intensity": null, "raman_active": true, "kinetic_energy": "O 53%, P 47%", "motion": "stretches P–O symmetrically"}, {"frequency_cm-1": 941, "symmetry": "Ag", "relative_intensity": null, "raman_active": true, "kinetic_energy": "O 77%, P 23%", "motion": "stretches P–O"}, {"frequency_cm-1": 961, "symmetry": "Au", "relative_intensity": 94, "raman_active": false, "kinetic_energy": "O 78%, P 21%", "motion": "stretches P–O"}, {"frequency_cm-1": 1012, "symmetry": "Ag", "relative_intensity": null, "raman_active": true, "kinetic_energy": "O 83%, P 17%", "motion": "stretches P–O antisymmetrically"}, {"frequency_cm-1": 1015, "symmetry": "Au", "relative_intensity": 100, "raman_active": false, "kinetic_energy": "O 72%, P 26%", "motion": "stretches P–O antisymmetrically"}, {"frequency_cm-1": 1051, "symmetry": "Ag", "relative_intensity": null, "raman_active": true, "kinetic_energy": "O 66%, P 34%", "motion": "stretches P–O antisymmetrically"}, {"frequency_cm-1": 1056, "symmetry": "Au", "relative_intensity": 69, "raman_active": false, "kinetic_energy": "O 83%", "motion": "stretches P–O"}, {"frequency_cm-1": 1066, "symmetry": "Au", "relative_intensity": 33, "raman_active": false, "kinetic_energy": "O 66%, P 34%", "motion": "stretches P–O antisymmetrically"}, {"frequency_cm-1": 1080, "symmetry": "Ag", "relative_intensity": null, "raman_active": true, "kinetic_energy": "O 65%, P 35%", "motion": "stretches P–O"}, {"frequency_cm-1": 1133, "symmetry": "Ag", "relative_intensity": null, "raman_active": true, "kinetic_energy": "O 78%, P 22%", "motion": "stretches P–O"}, {"frequency_cm-1": 1142, "symmetry": "Au", "relative_intensity": 58, "raman_active": false, "kinetic_energy": "O 72%, P 27%", "motion": "stretches P–O"}, {"frequency_cm-1": 1179, "symmetry": "Ag", "relative_intensity": null, "raman_active": true, "kinetic_energy": "O 64%, P 36%", "motion": "stretches P–O antisymmetrically"}, {"frequency_cm-1": 1193, "symmetry": "Au", "relative_intensity": 96, "raman_active": false, "kinetic_energy": "O 60%, P 40%", "motion": "stretches P–O antisymmetrically"}, {"frequency_cm-1": 1220, "symmetry": "Au", "relative_intensity": 76, "raman_active": false, "kinetic_energy": "O 65%, P 35%", "motion": "stretches P–O antisymmetrically"}, {"frequency_cm-1": 1266, "symmetry": "Ag", "relative_intensity": null, "raman_active": true, "kinetic_energy": "O 62%, P 38%", "motion": "stretches P–O antisymmetrically"}]}, "structure": {"cell": {"a": 4.694, "b": 6.964, "c": 7.624, "alpha": 89.66, "beta": 87.01, "gamma": 74.29}, "sites": [["Sr", "1a", 0, 0, 0], ["Al", "1b", 0, 0, 0.5], ["Al", "1e", 0.5, 0.5, 0], ["P", "2i", 0.0257, 0.3796, 0.2474], ["P", "2i", 0.3875, 0.2333, 0.6946], ["O", "2i", 0.0937, 0.1845, 0.3436], ["O", "2i", 0.1407, 0.6434, 0.916], ["O", "2i", 0.1803, 0.0976, 0.6953], ["O", "2i", 0.1987, 0.451, 0.6364], ["O", "2i", 0.3023, 0.442, 0.2011], ["O", "2i", 0.358, 0.8205, 0.4378], ["O", "2i", 0.4762, 0.2502, 0.8851]], "relaxed_in": "r²SCAN", "starting_structure": "a guess, made by putting other elements into another crystal's structure, and relaxing or resizing it with learned potentials"}, "ground_state": {"method": "r²SCAN", "program": "dft", "energy_above_hull_meV_per_atom": 0, "magnetic_order": "none"}, "notes_on_the_results": {"notes": ["The second strongest line, at 1193 cm⁻¹, is 96% as strong as the strongest, so a small error could make them change places.", "The Born charges, as means over directions and each element's atoms, are 2.55 for Sr, 3.32 for Al, 3.55 for P and −1.67 for O. A line's dipole needn't follow from the mean Born charges, since their principal values run from −2.99 to −0.92 for O."]}, "run_times": {"this_property": ["r²SCAN DFPT Γ-point phonons, permittivity and Born charges with their ground state (21 atoms, 40 k-points, further k-points of its own for the field's response): 44 s on 16 vCPUs (AMD EPYC)."]}}